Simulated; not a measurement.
{"formula": "Li4ZnSe3", "space_group": "Cc", "property": "Bader charges", "method": {"name": "r²SCAN, with Bader's analysis of the density", "program": "our DFT code", "known_error": "In our tests on over 100 crystals, our DFT code's and VASP's mean charges of an element differed by 0.01 e in the median, and by about 0.3 e at most, in perchlorates, where our DFT code's match a calculation with all the electrons."}, "notes": ["Sites are numbered by element in the order of the structure's list, and are given only where an element's atoms differ by 0.05 e or more.", "A Bader charge is not an oxidation state: in a salt it's usually smaller, and in an alloy it also counts how the atoms share the space.", "Our own script averages the atoms' charges, and gives any maximum of the density on a bond between two like atoms of a non-metal or metalloid to those atoms.", "The remaining notes are on the crystal's structure and ground state.", "The gap in r²SCAN is typically 20 to 30% too narrow, by our tests."], "caution": "The crystal's structure or ground state is in some doubt; see the notes after the results.", "values": {"mean_charges_e": {"Li": 0.88, "Zn": 0.78, "Se": -1.44}, "charges_of_unlike_sites_e": {"Se1": -1.47, "Se2": -1.44, "Se3": -1.4}, "mean_basin_volumes_Å3": {"Li": 3.8, "Zn": 15.6, "Se": 42.7}}, "structure": {"cell": {"a": 13.261, "b": 6.011, "c": 8.387, "beta": 108.17}, "sites": [["Li", "4a", 0, 0.2528, 0], ["Li", "4a", 0.0007, 0.2495, 0.5409], ["Li", "4a", 0.1584, 0.2339, 0.3506], ["Li", "4a", 0.3159, 0.2488, 0.1604], ["Zn", "4a", 0.3166, 0.235, 0.7188], ["Se", "4a", -0.0181, 0.5298, 0.7612], ["Se", "4a", 0.1618, 0.0111, 0.6053], ["Se", "4a", 0.3317, 0.4825, 0.4328]], "relaxed_in": "r²SCAN", "starting_structure": "a guess, made by putting other elements into a known structure and scaling its cell"}, "ground_state": {"method": "r²SCAN", "program": "our DFT code", "energy_above_hull_meV_per_atom": 56, "magnetic_order": "none"}, "notes_on_the_results": {"notes": ["The remaining notes are on the crystal's structure and ground state.", "The crystal's relaxation moved far from the starting structure."]}, "run_times": {"this_property": ["Our DFT code, r²SCAN single point with Bader charges (16 atoms, 135 k-points): 18 s on 16 vCPUs (Intel Xeon)."]}}